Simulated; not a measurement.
{"series": "Adsorption of water and the alcohols, ROH, on aminated monoclinic HfO₂(001), with 3.8 bridging NH₂ and 3.8 bridging OH per nm², beyond DFT", "what_changes": "the group R", "about": "These values are gathered from the members' own records, and the series may have further members that aren't given here. A pair of members is compared in the methods that have both. The methods disagree on it if two put it in opposite orders, each by more than any stated margin, and it's otherwise too close to tell if one is within that margin. Signs are counted likewise. A percentage is null where the mean size is within the margin. Agreement between methods doesn't show that they're right.", "quantities": [{"quantity": "adsorption energy, in eV", "methods_and_checks": ["Plane-wave PAW DFT, with one adsorbate in a periodic slab's cell. A learned potential proposed the poses, r²SCAN+rVV10 relaxed the best, and the other functionals took its lowest structure, which they relaxed again on metals and left as it was elsewhere, so another form may be lower in them. Each value is for the lowest structure found in which the adsorbate stays whole, counted from the clean slab and the free adsorbate, and is negative for binding. A member that reacted in every start, or in effect in its lowest structure, is missing. Reactions weren't searched for and no barrier was calculated, so a member with no remark on a lower product may be only metastable too. Members can also differ in their cell, as each one's coverage shows, and unlike surfaces in their slab's thickness and in how fully they're ended. The methods beyond DFT are single points on r²SCAN+rVV10's structures. The RPA takes the whole slab and PBEsol's orbitals, and rSE adds renormalised single excitations. A CCSD(T)-corrected value is RPA+rSE's on the slab, or failing that r²SCAN+rVV10's, plus CCSD(T)'s difference from it on a capped cluster."], "members": [{"member": "H2O", "note": "0.9 per nm²; O bonded to the surface's Hf at 2.41 Å, hydrogen-bonded; counted from a metastable form of the clean slab; the search also met a lower product of a reaction, at -1.62 eV in r²SCAN+rVV10; in r²SCAN+rVV10 its class is unchecked against measurements; in RPA+rSE its class is unchecked against measurements", "RPA+rSE": -0.88, "RPA": -0.72, "r²SCAN+rVV10": -0.89, "rev-vdW-DF2": -0.73, "RPBE-D3": -0.6, "HSE06-D3": -0.78, "ωB97M-V": -0.87}, {"member": "EtOH", "note": "0.9 per nm²; O bonded to the surface's Hf at 2.37 Å, hydrogen-bonded; counted from a metastable form of the clean slab; in r²SCAN+rVV10 its class is unchecked against measurements; in RPA+rSE its class is unchecked against measurements", "RPA+rSE": -1.1, "RPA": -0.92, "r²SCAN+rVV10": -1.1, "rev-vdW-DF2": -0.93, "RPBE-D3": -0.81, "HSE06-D3": -1.03, "ωB97M-V": -1.11}], "agreement": {"margin": 0.05, "all methods": {"on_each_member's_sign": {"agree": 2, "disagree": 0}, "on_each_pair's_order": {"agree": 1, "disagree": 0}}, "RPA against RPA+rSE": {"on_each_member's_sign": {"agree": 2, "disagree": 0}, "on_each_pair's_order": {"agree": 1, "disagree": 0}, "mean_difference": 0.17, "mean_absolute_difference_as_percent_of_the_mean_size": 17.2, "mean_absolute_difference_in_changes_between_members_as_percent_of_their_mean_size": 9.1}, "r²SCAN+rVV10 against RPA+rSE": {"on_each_member's_sign": {"agree": 2, "disagree": 0}, "on_each_pair's_order": {"agree": 1, "disagree": 0}, "mean_difference": -0.005, "mean_absolute_difference_as_percent_of_the_mean_size": 0.5, "mean_absolute_difference_in_changes_between_members_as_percent_of_their_mean_size": 4.5}, "rev-vdW-DF2 against RPA+rSE": {"on_each_member's_sign": {"agree": 2, "disagree": 0}, "on_each_pair's_order": {"agree": 1, "disagree": 0}, "mean_difference": 0.16, "mean_absolute_difference_as_percent_of_the_mean_size": 16.2, "mean_absolute_difference_in_changes_between_members_as_percent_of_their_mean_size": 9.1}, "RPBE-D3 against RPA+rSE": {"on_each_member's_sign": {"agree": 2, "disagree": 0}, "on_each_pair's_order": {"agree": 1, "disagree": 0}, "mean_difference": 0.285, "mean_absolute_difference_as_percent_of_the_mean_size": 28.8, "mean_absolute_difference_in_changes_between_members_as_percent_of_their_mean_size": 4.5}, "HSE06-D3 against RPA+rSE": {"on_each_member's_sign": {"agree": 2, "disagree": 0}, "on_each_pair's_order": {"agree": 1, "disagree": 0}, "mean_difference": 0.085, "mean_absolute_difference_as_percent_of_the_mean_size": 8.6, "mean_absolute_difference_in_changes_between_members_as_percent_of_their_mean_size": 13.6}, "ωB97M-V against RPA+rSE": {"on_each_member's_sign": {"agree": 2, "disagree": 0}, "on_each_pair's_order": {"agree": 1, "disagree": 0}, "mean_difference": 0.0, "mean_absolute_difference_as_percent_of_the_mean_size": 1.0, "mean_absolute_difference_in_changes_between_members_as_percent_of_their_mean_size": 9.1}}}]}